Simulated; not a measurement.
{"series": "Wet etching by NH₂O⁻, with 3 further water molecules: SiH–SiH₃, with SiH₃ or OSiH₃ on the centre", "what_changes": "the number of OSiH₃ groups on the centre", "about": "These values are gathered from the members' own records, and the series may have further members that aren't given here. A pair of members is compared in the methods that have both. The methods disagree on it if two put it in opposite orders, each by more than any stated margin, and it's otherwise too close to tell if one is within that margin. Signs are counted likewise. A percentage is null where the mean size is within the margin. Agreement between methods doesn't show that they're right.", "quantities": [{"quantity": "the free-energy barrier at 25 °C, in kJ/mol, as the largest rise from the separate reactants, their complex or an intermediate", "methods_and_checks": ["Each cluster is a free molecule, whose name gives the bond that breaks after a dash, or as atoms 1 and 2 of its SMILES, and one step's rate isn't a film's etch rate. The functionals' values are def2-TZVPD single points by PySCF 2.15.1, in SMD water unless another continuum is named, on B3LYP-D4's structures, which a learned potential proposed, and with B3LYP-D4's vibrations. Any CCSD(T) is Psi4 1.11's DLPNO, with MP2's correction to the basis limit and ωB97M-V's solvation. The separate reactants are the cluster alone, and the etchant with its waters, each at 1 mol/L but for water, which is pure. Every method's barrier is along the path whose top is the lowest found by ωB97M-V, though it may start from a minimum beside that path, and every method's highest free energy is on that same path, which needn't be the lowest by the other methods. These calculations missed their check against measurements. ωB97M-V's barriers are 13 kJ/mol (17%) off on average for molecules in water, and order 49 of 53 clearly different pairs rightly, but its differences are about as far off as the measured ones are large. Against films' etch rates it's 27 kJ/mol (30%) off for Si, Ge and their compounds, and 44 (54%) too low for metals' oxides. It orders only 24 of 35 clear pairs of films rightly, and wrongly makes nitride faster than silica in dilute HF, and Ge slower than Si in H₂O₂."], "members": [{"member": "SiH(SiH₃)₂–SiH₃", "note": "Associative.", "ωB97M-V": 73.3, "PBE0-D3(BJ)": 88.3, "r²SCAN-D4": 78.1, "LC-ωPBE-D3(BJ)": 93.2, "CCSD(T)": 91.1, "ωB97M-V in C-PCM": 66.2}, {"member": "SiH(OSiH₃)(SiH₃)–SiH₃", "note": "Associative.", "ωB97M-V": 55.3, "PBE0-D3(BJ)": 57.6, "r²SCAN-D4": 53.4, "LC-ωPBE-D3(BJ)": 66.1, "ωB97M-V in C-PCM": 48.2}, {"member": "SiH(OSiH₃)₂–SiH₃", "note": "Associative.", "ωB97M-V": 33.3, "PBE0-D3(BJ)": 39.4, "r²SCAN-D4": 32.9, "LC-ωPBE-D3(BJ)": 43.5, "ωB97M-V in C-PCM": 36.7}], "agreement": {"margin": 4.0, "all methods": {"on_each_member's_sign": {"agree": 3, "disagree": 0}, "on_each_pair's_order": {"agree": 3, "disagree": 0}}, "PBE0-D3(BJ) against ωB97M-V": {"on_each_member's_sign": {"agree": 3, "disagree": 0}, "on_each_pair's_order": {"agree": 3, "disagree": 0}, "mean_difference": 7.8, "mean_absolute_difference_as_percent_of_the_mean_size": 14.5, "mean_absolute_difference_in_changes_between_members_as_percent_of_their_mean_size": 31.7}, "r²SCAN-D4 against ωB97M-V": {"on_each_member's_sign": {"agree": 3, "disagree": 0}, "on_each_pair's_order": {"agree": 3, "disagree": 0}, "mean_difference": 0.833, "mean_absolute_difference_as_percent_of_the_mean_size": 4.4, "mean_absolute_difference_in_changes_between_members_as_percent_of_their_mean_size": 16.7}, "LC-ωPBE-D3(BJ) against ωB97M-V": {"on_each_member's_sign": {"agree": 3, "disagree": 0}, "on_each_pair's_order": {"agree": 3, "disagree": 0}, "mean_difference": 13.6, "mean_absolute_difference_as_percent_of_the_mean_size": 25.3, "mean_absolute_difference_in_changes_between_members_as_percent_of_their_mean_size": 24.3}, "ωB97M-V in C-PCM against ωB97M-V": {"on_each_member's_sign": {"agree": 3, "disagree": 0}, "on_each_pair's_order": {"agree": 3, "disagree": 0}, "mean_difference": -3.6, "mean_absolute_difference_as_percent_of_the_mean_size": 10.9, "mean_absolute_difference_in_changes_between_members_as_percent_of_their_mean_size": 26.2}}}, {"quantity": "the path's highest free energy above the separate reactants at 25 °C, in kJ/mol", "methods_and_checks": ["Each cluster is a free molecule, whose name gives the bond that breaks after a dash, or as atoms 1 and 2 of its SMILES, and one step's rate isn't a film's etch rate. The functionals' values are def2-TZVPD single points by PySCF 2.15.1, in SMD water unless another continuum is named, on B3LYP-D4's structures, which a learned potential proposed, and with B3LYP-D4's vibrations. Any CCSD(T) is Psi4 1.11's DLPNO, with MP2's correction to the basis limit and ωB97M-V's solvation. The separate reactants are the cluster alone, and the etchant with its waters, each at 1 mol/L but for water, which is pure. Every method's barrier is along the path whose top is the lowest found by ωB97M-V, though it may start from a minimum beside that path, and every method's highest free energy is on that same path, which needn't be the lowest by the other methods. These calculations missed their check against measurements. ωB97M-V's barriers are 13 kJ/mol (17%) off on average for molecules in water, and order 49 of 53 clearly different pairs rightly, but its differences are about as far off as the measured ones are large. Against films' etch rates it's 27 kJ/mol (30%) off for Si, Ge and their compounds, and 44 (54%) too low for metals' oxides. It orders only 24 of 35 clear pairs of films rightly, and wrongly makes nitride faster than silica in dilute HF, and Ge slower than Si in H₂O₂."], "members": [{"member": "SiH(SiH₃)₂–SiH₃", "ωB97M-V": 73.3, "PBE0-D3(BJ)": 88.3, "r²SCAN-D4": 78.1, "LC-ωPBE-D3(BJ)": 93.2, "CCSD(T)": 91.1, "ωB97M-V in C-PCM": 66.2}, {"member": "SiH(OSiH₃)(SiH₃)–SiH₃", "ωB97M-V": 39.2, "PBE0-D3(BJ)": 49.5, "r²SCAN-D4": 42.3, "LC-ωPBE-D3(BJ)": 58.1, "ωB97M-V in C-PCM": 33.6}, {"member": "SiH(OSiH₃)₂–SiH₃", "ωB97M-V": 32.9, "PBE0-D3(BJ)": 39.4, "r²SCAN-D4": 32.9, "LC-ωPBE-D3(BJ)": 38.5, "ωB97M-V in C-PCM": 36.7}], "agreement": {"margin": 4.0, "all methods": {"on_each_member's_sign": {"agree": 3, "disagree": 0}, "on_each_pair's_order": {"agree": 2, "disagree": 0, "too_close_to_tell": 1}}, "PBE0-D3(BJ) against ωB97M-V": {"on_each_member's_sign": {"agree": 3, "disagree": 0}, "on_each_pair's_order": {"agree": 3, "disagree": 0}, "mean_difference": 10.6, "mean_absolute_difference_as_percent_of_the_mean_size": 21.9, "mean_absolute_difference_in_changes_between_members_as_percent_of_their_mean_size": 21.0}, "r²SCAN-D4 against ωB97M-V": {"on_each_member's_sign": {"agree": 3, "disagree": 0}, "on_each_pair's_order": {"agree": 3, "disagree": 0}, "mean_difference": 2.63, "mean_absolute_difference_as_percent_of_the_mean_size": 5.4, "mean_absolute_difference_in_changes_between_members_as_percent_of_their_mean_size": 11.9}, "LC-ωPBE-D3(BJ) against ωB97M-V": {"on_each_member's_sign": {"agree": 3, "disagree": 0}, "on_each_pair's_order": {"agree": 3, "disagree": 0}, "mean_difference": 14.8, "mean_absolute_difference_as_percent_of_the_mean_size": 30.5, "mean_absolute_difference_in_changes_between_members_as_percent_of_their_mean_size": 35.4}, "ωB97M-V in C-PCM against ωB97M-V": {"on_each_member's_sign": {"agree": 3, "disagree": 0}, "on_each_pair's_order": {"agree": 2, "disagree": 0, "too_close_to_tell": 1}, "mean_difference": -2.97, "mean_absolute_difference_as_percent_of_the_mean_size": 11.3, "mean_absolute_difference_in_changes_between_members_as_percent_of_their_mean_size": 27.0}}}]}